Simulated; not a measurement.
{"material": "amorphous Si₅₀Sc₂₇La₂₃ oxide", "family": "silicate, aluminate and oxynitride glasses", "design": {"Al": 0, "Mg": 0, "Sr": 0, "La": 23, "Y": 0, "Sc": 27, "Ta": 0, "Ti": 0, "nitrogen": 0}, "nominal_atomic_percent": {"Si": 18.18, "Sc": 9.82, "La": 8.36, "O": 63.64}, "method": "One small cell of this glass, which a learned potential quenched from the melt. r²SCAN in the DFT code relaxed the atoms without spin, in a cell whose volume the potential had set, and HSE06 was run on the result. A gap lies between a cell's highest filled and lowest empty levels at Γ, so tail and defect states count. The formation energy is from the elements' crystals and O₂ and N₂ molecules, with no correction. The quench is many orders of magnitude faster than any real melt's, and the glass has no hydrogen or pores, so a deposited film may be denser or lighter. This composition may crystallise or unmix when it is really melted.", "check_against_measurements": "None of these values has been checked against measurements.", "atoms_in_the_cell": {"La": 6, "O": 51, "Sc": 8, "Si": 15}, "shows_crystalline_order": false, "formation_energy_ev_per_atom": -3.3, "r2scan_gap_ev": 4.436, "hse06_gap_ev": 5.739, "relaxation": {"converged": true, "steps": 7, "energy_change_ev": -0.148, "largest_force_left_ev_per_angstrom": 0.052}, "structure_from_the_learned_potential": {"cubic_cell_side_angstrom": 10.344, "positions_angstrom": {"La": [[5.166, 0.483, 3.114], [1.945, 2.215, 8.072], [1.852, 8.066, 9.274], [5.153, 6.149, 9.402], [8.107, 8.38, 7.922], [1.757, 4.251, 1.06]], "O": [[8.304, 7.099, 2.592], [5.188, 2.777, 3.267], [6.76, 7.105, 4.882], [1.069, 7.693, 3.633], [3.084, 6.096, 8.27], [8.317, 6.032, 6.819], [3.768, 3.747, 7.191], [2.933, 0.615, 2.096], [7.883, 2.693, 7.228], [1.116, 4.683, 3.459], [5.88, 4.172, 1.165], [6.529, 4.848, 3.399], [9.053, 1.205, 1.366], [9.064, 4.077, 4.814], [9.083, 8.296, 4.858], [1.336, 4.539, 6.883], [7.86, 1.527, 3.671], [9.269, 4.263, 2.125], [6.205, 8.486, 9.433], [10.296, 2.237, 6.977], [3.476, 7.282, 0.62], [0.751, 10.069, 0.442], [5.147, 0.855, 7.89], [4.063, 7.661, 3.356], [10.048, 7.323, 8.625], [7.052, 9.142, 3.105], [5.51, 1.614, 0.332], [3.274, 5.95, 5.595], [8.453, 0.068, 7.085], [8.612, 9.373, 10.281], [3.729, 4.981, 2.637], [3.732, 3.723, 10.222], [9.74, 4.606, 8.914], [9.946, 10.034, 3.229], [5.171, 9.203, 1.367], [0.696, 6.139, 0.272], [3.14, 0.756, 6.194], [5.592, 1.831, 5.579], [6.315, 4.517, 5.985], [9.421, 1.297, 9.172], [5.793, 6.848, 7.109], [1.667, 2.071, 0.135], [6.045, 3.826, 9.096], [5.19, 9.628, 5.474], [0.05, 2.277, 3.387], [1.054, 9.663, 5.317], [3.129, 10.236, 9.889], [3.036, 8.488, 6.727], [5.875, 6.795, 1.41], [8.241, 6.385, 10.312], [1.377, 10.159, 7.877]], "Sc": [[9.621, 4.283, 6.917], [4.539, 7.703, 5.587], [5.115, 10.193, 9.77], [7.684, 5.382, 1.745], [7.286, 8.331, 1.074], [7.052, 3.152, 4.536], [2.411, 6.235, 3.775], [5.799, 3.022, 7.307]], "Si": [[2.179, 0.616, 0.696], [4.806, 0.606, 6.313], [8.96, 1.498, 7.584], [9.571, 0.325, 0.127], [5.173, 4.266, 2.689], [2.11, 9.794, 6.506], [0.167, 8.875, 4.218], [4.537, 7.717, 1.778], [10.034, 3.883, 3.514], [5.243, 3.164, 0.01], [9.727, 6.047, 9.631], [7.805, 7.947, 3.887], [9.279, 1.147, 2.981], [2.854, 5.109, 6.973], [6.865, 6.018, 6.16]]}}, "structure_relaxed_by_dft": {"cubic_cell_side_angstrom": 10.344, "positions_angstrom": {"La": [[5.045, 0.469, 3.099], [1.979, 2.234, 8.05], [1.841, 8.049, 9.282], [5.136, 6.14, 9.421], [8.092, 8.417, 7.911], [1.714, 4.173, 1.111]], "O": [[8.329, 7.083, 2.587], [5.192, 2.759, 3.265], [6.783, 7.096, 4.863], [1.087, 7.698, 3.662], [3.079, 6.15, 8.253], [8.319, 6.042, 6.835], [3.812, 3.807, 7.212], [2.875, 0.595, 2.11], [7.906, 2.714, 7.265], [1.093, 4.7, 3.51], [5.859, 4.162, 1.162], [6.527, 4.838, 3.385], [9.071, 1.218, 1.364], [9.032, 4.051, 4.816], [9.092, 8.304, 4.839], [1.354, 4.556, 6.888], [7.918, 1.545, 3.672], [9.286, 4.272, 2.143], [6.175, 8.472, 9.417], [10.306, 2.26, 6.969], [3.478, 7.277, 0.642], [0.729, 10.044, 0.428], [5.141, 0.852, 7.906], [4.074, 7.689, 3.36], [10.04, 7.335, 8.644], [7.053, 9.123, 3.085], [5.407, 1.612, 0.378], [3.272, 5.973, 5.583], [8.457, 0.096, 7.068], [8.571, 9.402, 10.26], [3.719, 4.959, 2.636], [3.695, 3.762, 10.217], [9.73, 4.614, 8.905], [9.983, 10.039, 3.202], [5.16, 9.217, 1.36], [0.691, 6.096, 0.283], [3.17, 0.747, 6.164], [5.613, 1.825, 5.607], [6.341, 4.514, 5.955], [9.448, 1.301, 9.168], [5.781, 6.836, 7.072], [1.682, 2.034, 0.113], [6.008, 3.779, 9.102], [5.227, 9.621, 5.49], [0.095, 2.3, 3.352], [1.037, 9.685, 5.331], [3.131, 10.165, 9.928], [3.053, 8.497, 6.689], [5.877, 6.805, 1.422], [8.227, 6.365, 10.311], [1.413, 10.17, 7.871]], "Sc": [[9.61, 4.284, 6.933], [4.552, 7.712, 5.576], [5.099, 10.195, 9.774], [7.72, 5.367, 1.753], [7.29, 8.325, 1.083], [7.04, 3.104, 4.514], [2.395, 6.225, 3.777], [5.831, 3.062, 7.29]], "Si": [[2.154, 0.576, 0.689], [4.835, 0.6, 6.33], [8.981, 1.509, 7.589], [9.557, 0.328, 0.115], [5.168, 4.255, 2.685], [2.127, 9.803, 6.491], [0.179, 8.893, 4.218], [4.548, 7.721, 1.784], [10.024, 3.884, 3.544], [5.191, 3.165, 0.018], [9.726, 6.047, 9.637], [7.822, 7.941, 3.872], [9.322, 1.16, 2.969], [2.867, 5.136, 6.971], [6.883, 6.019, 6.147]]}}, "run_times": ["a learned potential's quench at 7 K/ps in LAMMPS, 4 melts to a run, 4 runs (399 to 401 atoms): 2,380 to 3,888 s each on 4 vCPUs (AMD EPYC).", "a learned potential's quench of 6 small cells in LAMMPS (80 atoms): 164 s on 4 vCPUs (AMD EPYC).", "r²SCAN relaxation, 6 runs (77 to 80 atoms): 42 to 120 s each on 16 vCPUs (Intel Xeon).", "r²SCAN single point, 6 runs (77 to 80 atoms): 8 to 13 s each on 16 vCPUs (Intel Xeon).", "HSE06 single point, 6 runs (77 to 80 atoms): 25 to 38 s each on 16 vCPUs (Intel Xeon)."]}